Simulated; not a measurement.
{"material": "F-43m CdS(110) on R-3 CaSnO₃(01-12)", "family": "junctions of semiconductors and insulators", "design": {"substrate": "CaSnO3 R-3", "film": "CdS F-43m", "fit": 1}, "method": "One abrupt interface between two stoichiometric slabs in vacuum, at 0 K, with the film strained to the substrate. Indices are on the axes of each space group's standard setting. Each crystal was relaxed beforehand in r²SCAN+rVV10 in VASP. The learned potential PET-MAD ranked its faces and endings, and with D3 chose the arrangement, and but for magnetic metals and some other magnets set the film's thinning and inner displacements and each slab's far face, which DFT holds as they are. r²SCAN+rVV10 in our DFT code (PAW, 480 eV, dipole correction) relaxed up to 6 Å on each side of the interface, and the same atoms of each slab alone, for up to three pairs of endings. The values are those of the pair with the highest work of separation less the cost of its two cuts, which is the potential's less what the bare slabs gain in DFT. Band edges are those of the unstrained bulk crystals in HSE06, plus any spin–orbit shift from r²SCAN in VASP, lined up by the atoms' potentials in each slab's middle, and followed to the interface along any field there.", "check_against_measurements": {"summary": "The valence offsets were compared with published measurements on 103 pairs, whatever face was measured, and the conduction offsets on 40, many of them derived from measured gaps. They were 0.91 and 0.93 eV off (root mean square). Half of the valence offsets were within 0.38 eV, but 19 missed by over 1 eV, and the worst by 3.9 eV. Sorted afterwards, those with a face that is said to be made neutral by a partly filled plane, or with a warning of a field, did no better than predicting no change, and those with a gap of over 6 eV were about 1.2 eV off. The work and the dipole are unchecked. About a fifth of the library was added after this comparison: most of its magnets, ordered alloys and semimetals, every crystal of over 24 atoms, and those with Pr, Nd or a noble gas.", "properties": {"valence offset": {"bar": "missed, with a mean error in a change of 0.92 eV, against a bar of 0.35 and 1.76 for predicting no change", "least_change_taken_as_resolved": "0.95 eV"}, "conduction offset": {"bar": "missed, with a mean error in a change of 0.70 eV, against a bar of 0.35 and 1.42 for predicting no change", "least_change_taken_as_resolved": "0.95 eV"}}}, "known_limit": "Our DFT code often warns that a k-mesh, which is shifted off Γ, lacks the crystal's symmetry. For 107 bulk crystals with that warning, the HSE06 gaps were within 0.1 eV of VASP's. Its effect on the slabs is untested.", "warnings": ["Nothing tests how far the two crystals would react in time, or whether this interface could be grown. Other faces, endings or oxygen contents can give very different values."], "substrate": {"formula": "CaSnO3", "space_group": "R-3", "lattice_lengths_A": [5.504, 5.504, 15.254], "face": "(01-12)", "cells_in_the_ending": 1, "outer_planes_before_relaxing": "O₂, CaSn at 0.5 Å, O₂ at 1.3 Å, CaSnO at 2.2 Å", "on_the_relaxed_bare_face": "each element's outermost atom lies at a depth of 0.0 Å for O, 0.3 Å for Ca and 0.7 Å for Sn", "hse06_gap_eV": 4.8, "r2scan_rvv10_gap_without_spin_orbit_coupling_eV": 3.74, "spin_orbit_coupling_included": true, "bare_ionisation_energy_eV": 7.04, "bare_electron_affinity_eV": 2.24}, "film": {"formula": "CdS", "space_group": "F-43m", "lattice_lengths_A": [5.862, 5.862, 5.862], "face": "(110)", "cells_in_the_ending": 1, "outer_planes_before_relaxing": "CdS, CdS at 2.1 Å", "on_the_relaxed_bare_face": "each element's outermost atom lies at a depth of 0.0 Å for S and 0.6 Å for Cd", "note": "The lattice lengths are the unstrained crystal's, and the bare levels the strained film's.", "hse06_gap_eV": 2.11, "r2scan_rvv10_gap_without_spin_orbit_coupling_eV": 1.5, "spin_orbit_coupling_included": true, "bare_ionisation_energy_eV": 6.71, "bare_electron_affinity_eV": 4.6}, "fit": "4 cells of CdS(110) on 3 of CaSnO₃(01-12), with [001] along [01-1-1], in 99.0 Å² and 238 atoms; the film is strained by +2.3% and −0.4% in the plane and −1.2% along its normal", "values": {"valence_offset_eV": 1.21, "conduction_offset_eV": -1.48, "work_of_separation_J_per_m2": 0.63, "shortest_distance_across_A": 2.23, "interface_dipole_eV": 0.88, "alignment": "straddling (type I), with the lower conduction edge in CdS and the higher valence edge in CdS"}, "standard_errors": {}, "definitions": {"valence_offset_eV": "The film's valence edge less the substrate's.", "conduction_offset_eV": "The film's conduction edge less the substrate's.", "work_of_separation_J_per_m2": "The energy to part the interface into two relaxed slabs, with the film still strained.", "shortest_distance_across_A": "The shortest distance between an atom of the substrate and one of the film.", "interface_dipole_eV": "How far joining raises the film's levels against the substrate's, from where a common vacuum level puts them."}, "search": ["the learned potential PET-MAD, with D3's dispersion, relaxed 32 placings, and has a work of separation of 0.64 J/m² for this one", "CaSnO₃ ends, before relaxing and in one cell of its face, in O₂, CaSn at 0.5 Å, O₂ at 1.3 Å, CaSnO at 2.2 Å", "CdS ends, before relaxing and in one cell of its face, in CdS, CdS at 2.1 Å"], "other_endings": [], "bonding": "shortest distance across 2.23 Å (Cd–O, the film's atom first); contacts within 1.17 times their covalent radii and 0.7 Å of both atoms' shortest: Cd–O 3.0 per nm² at 2.23–2.30 Å, S–Sn 2.0 per nm² at 2.68–2.69 Å", "structure": {"cell_A": [[0.0, 5.996, 0.0], [-16.511, 0.0, 0.0], [0.0, 0.0, 56.0]], "symbols": "O O Ca Sn O O Sn Ca O O O O Ca Sn O O Sn Ca O O O O Ca Sn O O Sn Ca O O O O Ca Sn O O Sn Ca O O O O Ca Sn O O Sn Ca O O O O Ca Sn O O Sn Ca O O O O Ca Sn O O Sn Ca O O O O Ca Sn O O Sn Ca O O O O Ca Sn O O Sn Ca O O O O Ca Sn O O Sn Ca O O O O Ca Sn O O Sn Ca O O O O Ca Sn O O Sn Ca O O O O Ca Sn O O Sn Ca O O O O Ca Sn O O Sn Ca O O O O Ca Sn O O Sn Ca O O Cd S Cd S Cd S Cd S Cd S Cd S Cd S Cd S Cd S Cd S Cd S Cd S Cd S Cd S Cd S Cd S Cd S Cd S Cd S Cd S Cd S Cd S Cd S Cd S Cd S Cd S Cd S Cd S Cd S Cd S Cd S Cd S Cd S Cd S Cd S Cd S Cd S Cd S Cd S Cd S Cd S Cd S Cd S Cd S", "substrate_atoms": 150, "positions_from_the_learned_potential_A": [[-10.39, 4.53, 7.32], [-9.32, 1.42, 7.6], [-8.4, 3.56, 7.6], [-5.46, 0.31, 7.97], [-6.67, 1.91, 8.4], [-7.2, 5.29, 8.66], [-8.28, 0.9, 9.36], [-11.05, 3.63, 9.47], [-10.05, 5.94, 9.78], [-8.9, 2.86, 9.91], [-7.58, 0.98, 11.29], [-6.46, 3.86, 11.57], [-11.03, 0.1, 11.78], [-8.26, 2.9, 11.85], [-9.38, 4.47, 12.55], [-9.88, 1.83, 12.73], [-11.01, 3.41, 13.41], [-8.26, 0.2, 13.55], [-7.29, 2.45, 13.7], [-6.17, 5.35, 13.96], [-10.34, 3.48, 15.36], [-9.22, 0.39, 15.61], [-8.26, 2.63, 15.77], [-5.5, 5.42, 15.91], [-6.63, 1.0, 16.59], [-7.13, 4.36, 16.77], [-8.26, 5.94, 17.46], [-11.01, 2.73, 17.59], [-10.05, 4.97, 17.75], [-8.92, 1.88, 18.01], [-7.59, 0.01, 19.4], [-6.47, 2.91, 19.66], [-11.01, 5.16, 19.81], [-8.26, 1.95, 19.95], [-9.38, 3.52, 20.63], [-9.88, 0.89, 20.81], [-11.01, 2.46, 21.49], [-8.22, 5.25, 21.59], [-7.3, 1.51, 21.8], [-6.12, 4.43, 22.03], [-10.37, 2.47, 23.41], [-9.15, 5.44, 23.61], [-8.3, 1.69, 23.88], [-5.44, 4.51, 23.96], [-6.58, 0.08, 24.71], [-7.07, 3.42, 24.74], [-8.2, 4.97, 25.46], [-10.98, 1.82, 25.74], [-9.84, 3.82, 25.65], [-9.0, 0.74, 26.1], [-4.89, 4.53, 7.32], [-3.82, 1.42, 7.6], [-2.9, 3.56, 7.6], [-16.47, 0.31, 7.97], [-1.16, 1.91, 8.4], [-1.7, 5.29, 8.66], [-2.78, 0.9, 9.36], [-5.54, 3.63, 9.47], [-4.55, 5.94, 9.78], [-3.4, 2.86, 9.91], [-2.07, 0.98, 11.29], [-0.96, 3.86, 11.57], [-5.52, 0.1, 11.78], [-2.75, 2.9, 11.85], [-3.88, 4.47, 12.55], [-4.38, 1.83, 12.73], [-5.5, 3.41, 13.41], [-2.75, 0.2, 13.55], [-1.79, 2.45, 13.7], [-0.67, 5.35, 13.96], [-4.84, 3.48, 15.36], [-3.71, 0.39, 15.61], [-2.75, 2.63, 15.77], [-0.0, 5.42, 15.91], [-1.12, 1.0, 16.59], [-1.63, 4.36, 16.77], [-2.75, 5.94, 17.46], [-5.5, 2.73, 17.59], [-4.54, 4.97, 17.75], [-3.42, 1.88, 18.01], [-2.09, 0.01, 19.4], [-0.96, 2.91, 19.66], [-5.5, 5.16, 19.81], [-2.75, 1.95, 19.95], [-3.88, 3.52, 20.63], [-4.38, 0.89, 20.81], [-5.5, 2.46, 21.51], [-2.75, 5.25, 21.6], [-1.81, 1.5, 21.8], [-0.67, 4.41, 22.09], [-4.77, 2.53, 23.43], [-3.61, 5.42, 23.67], [-2.71, 1.66, 23.92], [-16.5, 4.45, 24.03], [-1.07, 0.03, 24.92], [-1.58, 3.39, 24.98], [-2.78, 4.97, 25.57], [-5.5, 1.92, 25.68], [-4.55, 3.99, 25.76], [-3.66, 0.71, 26.2], [-15.89, 4.53, 7.32], [-14.82, 1.42, 7.6], [-13.91, 3.56, 7.6], [-10.96, 0.31, 7.97], [-12.17, 1.91, 8.4], [-12.71, 5.29, 8.66], [-13.78, 0.9, 9.36], [-0.04, 3.63, 9.47], [-15.56, 5.94, 9.78], [-14.41, 2.86, 9.91], [-13.08, 0.98, 11.29], [-11.96, 3.86, 11.57], [-0.02, 0.1, 11.78], [-13.76, 2.9, 11.85], [-14.88, 4.47, 12.55], [-15.39, 1.83, 12.73], [-16.51, 3.41, 13.41], [-13.76, 0.2, 13.55], [-12.8, 2.45, 13.7], [-11.67, 5.35, 13.96], [-15.84, 3.48, 15.36], [-14.72, 0.39, 15.61], [-13.76, 2.63, 15.77], [-11.01, 5.42, 15.91], [-12.13, 1.0, 16.59], [-12.63, 4.36, 16.77], [-13.76, 5.94, 17.46], [-16.51, 2.73, 17.59], [-15.55, 4.97, 17.75], [-14.42, 1.88, 18.01], [-13.09, 0.01, 19.4], [-11.97, 2.91, 19.66], [-16.51, 5.16, 19.81], [-13.76, 1.95, 19.95], [-14.88, 3.52, 20.63], [-15.39, 0.89, 20.81], [-0.01, 2.46, 21.5], [-13.75, 5.26, 21.62], [-12.82, 1.51, 21.78], [-11.67, 4.4, 22.05], [-15.9, 2.46, 23.43], [-14.74, 5.52, 23.64], [-13.76, 1.75, 23.86], [-10.91, 4.45, 23.97], [-12.06, 0.06, 24.62], [-12.55, 3.42, 24.85], [-13.7, 5.01, 25.37], [-16.33, 1.82, 25.84], [-15.29, 3.81, 25.59], [-14.25, 0.78, 26.2], [-9.37, 5.79, 48.02], [-11.44, 4.63, 48.68], [-11.44, 3.2, 46.62], [-9.37, 1.72, 46.45], [-9.38, 0.19, 44.4], [-11.44, 4.7, 44.5], [-11.44, 3.23, 42.42], [-9.38, 1.75, 42.42], [-9.38, 0.24, 40.38], [-11.44, 4.75, 40.38], [-11.44, 3.23, 38.33], [-9.38, 1.75, 38.33], [-9.38, 0.24, 36.28], [-11.44, 4.75, 36.28], [-11.44, 3.23, 34.23], [-9.38, 1.75, 34.23], [-9.33, 0.29, 32.14], [-11.37, 4.75, 32.19], [-11.44, 3.46, 29.99], [-9.42, 1.83, 30.09], [-9.38, 0.16, 28.22], [-11.61, 4.93, 27.98], [-13.5, 5.79, 48.02], [-15.56, 4.63, 48.68], [-15.57, 3.2, 46.62], [-13.5, 1.72, 46.45], [-13.5, 0.19, 44.4], [-15.57, 4.7, 44.5], [-15.57, 3.23, 42.42], [-13.51, 1.75, 42.42], [-13.51, 0.24, 40.38], [-15.57, 4.75, 40.38], [-15.57, 3.23, 38.33], [-13.51, 1.75, 38.33], [-13.51, 0.24, 36.28], [-15.57, 4.75, 36.28], [-15.57, 3.23, 34.23], [-13.51, 1.75, 34.23], [-13.4, 0.23, 32.22], [-15.53, 4.84, 32.33], [-15.48, 3.23, 30.39], [-13.41, 1.85, 30.27], [-13.72, 0.28, 28.38], [-15.56, 4.6, 28.35], [-1.12, 5.79, 48.02], [-3.18, 4.63, 48.68], [-3.18, 3.2, 46.62], [-1.12, 1.72, 46.45], [-1.12, 0.19, 44.4], [-3.18, 4.7, 44.5], [-3.19, 3.23, 42.42], [-1.12, 1.75, 42.42], [-1.12, 0.24, 40.38], [-3.19, 4.75, 40.38], [-3.19, 3.23, 38.33], [-1.12, 1.75, 38.33], [-1.12, 0.24, 36.28], [-3.19, 4.75, 36.28], [-3.19, 3.23, 34.23], [-1.12, 1.75, 34.23], [-1.19, 0.11, 32.36], [-3.27, 4.69, 32.14], [-3.31, 2.98, 30.22], [-1.09, 1.79, 30.44], [-1.02, 5.81, 29.04], [-2.76, 4.35, 28.16], [-5.24, 5.79, 48.02], [-7.31, 4.63, 48.68], [-7.31, 3.2, 46.62], [-5.25, 1.72, 46.45], [-5.25, 0.19, 44.4], [-7.31, 4.7, 44.5], [-7.32, 3.23, 42.42], [-5.25, 1.75, 42.42], [-5.25, 0.24, 40.38], [-7.32, 4.75, 40.38], [-7.32, 3.23, 38.33], [-5.25, 1.75, 38.33], [-5.25, 0.24, 36.28], [-7.32, 4.75, 36.28], [-7.32, 3.23, 34.23], [-5.25, 1.75, 34.23], [-5.32, 0.27, 32.12], [-7.32, 4.68, 32.09], [-7.27, 3.17, 29.98], [-5.29, 1.52, 29.87], [-4.87, 5.68, 27.87], [-7.23, 4.72, 27.94]], "relaxed_positions_A": [[-10.39, 4.53, 7.32], [-9.32, 1.42, 7.6], [-8.4, 3.56, 7.6], [-5.46, 0.31, 7.97], [-6.67, 1.91, 8.4], [-7.2, 5.29, 8.66], [-8.28, 0.9, 9.36], [-11.05, 3.63, 9.47], [-10.05, 5.94, 9.78], [-8.9, 2.86, 9.91], [-7.58, 0.98, 11.29], [-6.46, 3.86, 11.57], [-11.03, 0.1, 11.78], [-8.26, 2.9, 11.85], [-9.38, 4.47, 12.55], [-9.88, 1.83, 12.73], [-11.01, 3.41, 13.41], [-8.26, 0.2, 13.55], [-7.29, 2.45, 13.7], [-6.17, 5.35, 13.96], [-10.34, 3.48, 15.36], [-9.22, 0.39, 15.61], [-8.26, 2.63, 15.77], [-5.5, 5.42, 15.91], [-6.63, 1.0, 16.59], [-7.13, 4.36, 16.77], [-8.26, 5.94, 17.46], [-11.01, 2.73, 17.59], [-10.05, 4.97, 17.75], [-8.92, 1.88, 18.01], [-7.59, 0.01, 19.4], [-6.47, 2.91, 19.66], [-11.01, 5.16, 19.81], [-8.26, 1.95, 19.95], [-9.38, 3.52, 20.63], [-9.88, 0.89, 20.81], [-11.01, 2.46, 21.49], [-8.22, 5.25, 21.59], [-7.29, 1.52, 21.8], [-6.12, 4.43, 22.03], [-10.38, 2.47, 23.41], [-9.15, 5.43, 23.62], [-8.3, 1.69, 23.87], [-5.45, 4.51, 23.96], [-6.58, 0.09, 24.71], [-7.08, 3.42, 24.73], [-8.21, 4.97, 25.45], [-10.98, 1.83, 25.73], [-9.85, 3.83, 25.65], [-9.0, 0.75, 26.1], [-4.89, 4.53, 7.32], [-3.82, 1.42, 7.6], [-2.9, 3.56, 7.6], [-16.47, 0.31, 7.97], [-1.16, 1.91, 8.4], [-1.7, 5.29, 8.66], [-2.78, 0.9, 9.36], [-5.54, 3.63, 9.47], [-4.55, 5.94, 9.78], [-3.4, 2.86, 9.91], [-2.07, 0.98, 11.29], [-0.96, 3.86, 11.57], [-5.52, 0.1, 11.78], [-2.75, 2.9, 11.85], [-3.88, 4.47, 12.55], [-4.38, 1.83, 12.73], [-5.5, 3.41, 13.41], [-2.75, 0.2, 13.55], [-1.79, 2.45, 13.7], [-0.67, 5.35, 13.96], [-4.84, 3.48, 15.36], [-3.71, 0.39, 15.61], [-2.75, 2.63, 15.77], [0.0, 5.42, 15.91], [-1.12, 1.0, 16.59], [-1.63, 4.36, 16.77], [-2.75, 5.94, 17.46], [-5.5, 2.73, 17.59], [-4.54, 4.97, 17.75], [-3.42, 1.88, 18.01], [-2.09, 0.01, 19.4], [-0.96, 2.91, 19.66], [-5.5, 5.16, 19.81], [-2.75, 1.95, 19.95], [-3.88, 3.52, 20.63], [-4.38, 0.89, 20.81], [-5.5, 2.46, 21.51], [-2.75, 5.24, 21.6], [-1.8, 1.5, 21.8], [-0.67, 4.41, 22.09], [-4.77, 2.53, 23.42], [-3.61, 5.41, 23.67], [-2.71, 1.66, 23.91], [-16.5, 4.45, 24.02], [-1.07, 0.04, 24.91], [-1.58, 3.4, 24.96], [-2.78, 4.97, 25.55], [-5.5, 1.93, 25.66], [-4.55, 4.0, 25.76], [-3.67, 0.7, 26.2], [-15.89, 4.53, 7.32], [-14.82, 1.42, 7.6], [-13.91, 3.56, 7.6], [-10.96, 0.31, 7.97], [-12.17, 1.91, 8.4], [-12.71, 5.29, 8.66], [-13.78, 0.9, 9.36], [-0.04, 3.63, 9.47], [-15.56, 5.94, 9.78], [-14.41, 2.86, 9.91], [-13.08, 0.98, 11.29], [-11.96, 3.86, 11.57], [-0.02, 0.1, 11.78], [-13.76, 2.9, 11.85], [-14.88, 4.47, 12.55], [-15.39, 1.83, 12.73], [-16.51, 3.41, 13.41], [-13.76, 0.2, 13.55], [-12.8, 2.45, 13.7], [-11.67, 5.35, 13.96], [-15.84, 3.48, 15.36], [-14.72, 0.39, 15.61], [-13.76, 2.63, 15.77], [-11.01, 5.42, 15.91], [-12.13, 1.0, 16.59], [-12.63, 4.36, 16.77], [-13.76, 5.94, 17.46], [-16.51, 2.73, 17.59], [-15.55, 4.97, 17.75], [-14.42, 1.88, 18.01], [-13.09, 0.01, 19.4], [-11.97, 2.91, 19.66], [-16.51, 5.16, 19.81], [-13.76, 1.95, 19.95], [-14.88, 3.52, 20.63], [-15.39, 0.89, 20.81], [-0.01, 2.46, 21.5], [-13.74, 5.26, 21.61], [-12.82, 1.51, 21.78], [-11.67, 4.4, 22.05], [-15.89, 2.47, 23.43], [-14.74, 5.51, 23.63], [-13.75, 1.75, 23.84], [-10.92, 4.46, 23.97], [-12.06, 0.06, 24.62], [-12.56, 3.43, 24.86], [-13.71, 5.02, 25.36], [-16.33, 1.83, 25.8], [-15.31, 3.82, 25.59], [-14.26, 0.77, 26.2], [-9.37, 5.78, 48.04], [-11.43, 4.62, 48.69], [-11.43, 3.19, 46.64], [-9.37, 1.71, 46.47], [-9.37, 0.18, 44.42], [-11.43, 4.69, 44.52], [-11.44, 3.22, 42.44], [-9.37, 1.74, 42.44], [-9.37, 0.22, 40.39], [-11.44, 4.73, 40.39], [-11.44, 3.22, 38.35], [-9.37, 1.74, 38.35], [-9.37, 0.22, 36.3], [-11.44, 4.73, 36.3], [-11.44, 3.22, 34.25], [-9.37, 1.74, 34.25], [-9.33, 0.28, 32.15], [-11.36, 4.74, 32.21], [-11.44, 3.46, 30.0], [-9.42, 1.83, 30.1], [-9.37, 0.17, 28.22], [-11.61, 4.94, 27.99], [-13.49, 5.78, 48.04], [-15.56, 4.62, 48.69], [-15.56, 3.19, 46.64], [-13.49, 1.71, 46.47], [-13.5, 0.18, 44.42], [-15.56, 4.69, 44.52], [-15.56, 3.22, 42.44], [-13.5, 1.74, 42.44], [-13.5, 0.22, 40.39], [-15.56, 4.73, 40.39], [-15.56, 3.22, 38.35], [-13.5, 1.74, 38.35], [-13.5, 0.22, 36.3], [-15.56, 4.73, 36.3], [-15.56, 3.22, 34.25], [-13.5, 1.74, 34.25], [-13.39, 0.23, 32.23], [-15.53, 4.83, 32.35], [-15.48, 3.23, 30.42], [-13.41, 1.84, 30.29], [-13.72, 0.31, 28.37], [-15.54, 4.59, 28.37], [-1.11, 5.78, 48.04], [-3.17, 4.62, 48.69], [-3.18, 3.19, 46.64], [-1.11, 1.71, 46.47], [-1.11, 0.18, 44.42], [-3.18, 4.69, 44.52], [-3.18, 3.22, 42.44], [-1.12, 1.74, 42.44], [-1.12, 0.22, 40.39], [-3.18, 4.73, 40.39], [-3.18, 3.22, 38.35], [-1.12, 1.74, 38.35], [-1.12, 0.22, 36.3], [-3.18, 4.73, 36.3], [-3.18, 3.22, 34.25], [-1.12, 1.74, 34.25], [-1.19, 0.11, 32.36], [-3.27, 4.68, 32.16], [-3.32, 2.97, 30.24], [-1.09, 1.78, 30.44], [-1.01, 5.81, 29.03], [-2.75, 4.34, 28.16], [-5.24, 5.78, 48.04], [-7.3, 4.62, 48.69], [-7.3, 3.19, 46.64], [-5.24, 1.71, 46.47], [-5.24, 0.18, 44.42], [-7.31, 4.69, 44.52], [-7.31, 3.22, 42.44], [-5.25, 1.74, 42.44], [-5.25, 0.22, 40.39], [-7.31, 4.73, 40.39], [-7.31, 3.22, 38.35], [-5.25, 1.74, 38.35], [-5.25, 0.22, 36.3], [-7.31, 4.73, 36.3], [-7.31, 3.22, 34.25], [-5.25, 1.74, 34.25], [-5.32, 0.26, 32.14], [-7.31, 4.67, 32.11], [-7.26, 3.15, 30.0], [-5.29, 1.5, 29.87], [-4.88, 5.63, 27.83], [-7.24, 4.7, 27.94]], "largest_force_eV_per_A": 0.057}, "run_times": ["structure search with the learned potential PET-MAD and D3 (238 atoms): 664 s on 16 vCPUs (AMD EPYC).", "r²SCAN+rVV10 potentials and edges of a bulk crystal in our DFT code, 2 runs (2 to 10 atoms): 6 to 13 s each on 16 vCPUs (AMD EPYC, Intel Xeon).", "HSE06 band edges of a bulk crystal in our DFT code, 2 runs (2 to 10 atoms): 7 to 25 s each on 16 vCPUs (Intel Xeon).", "r²SCAN+rVV10 relaxation of a slab in our DFT code (238 atoms): 786 s on 60 vCPUs (Intel Xeon).", "r²SCAN+rVV10 single point of a slab in our DFT code (238 atoms): 283 s on 60 vCPUs (Intel Xeon).", "r²SCAN+rVV10 relaxation of a slab in our DFT code, 2 runs (88 to 150 atoms): 64 to 191 s each on 16 vCPUs (AMD EPYC).", "r²SCAN+rVV10 single point of a slab in our DFT code, 2 runs (88 to 150 atoms): 89 to 154 s each on 16 vCPUs (AMD EPYC, Intel Xeon)."]}